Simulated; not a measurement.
{"title": "AsHC(CH₃)₃* → AsH* + H* + CH₂C(CH₃)₂(g), at two bonded surface atoms (Ga–AsHC(CH₃)₃ and As–H) on GaAs(110)", "sort": "β-hydride elimination", "series": [{"series": "β-hydride elimination, as the reaction changes (crystal: GaAs; face: (110); cover of the other sites: none; site: two bonded surface atoms; other atom's group: H)", "what_changes": "the reaction", "here": "AsHC(CH₃)₃* → AsH* + H* + CH₂C(CH₃)₂(g), at two bonded surface atoms (Ga–AsHC(CH₃)₃ and As–H)"}, {"series": "β-hydride elimination, as the crystal changes (reaction: AsHC(CH₃)₃* → AsH* + H* + CH₂C(CH₃)₂(g); face: (110); cover of the other sites: none; site: two bonded surface atoms; other atom's group: H)", "what_changes": "the crystal", "here": "GaAs, at two bonded surface atoms (Ga–AsHC(CH₃)₃ and As–H)"}], "method": "The structures were to be converged with r²SCAN+rVV10 on a slab, in the DFT code, after any search for them with a learned potential.", "no_result": "It reacted in another way first. Nor did the potential find a product that holds together.", "run_times": ["relaxations with the learned potential PET-MAD and D3(BJ) (88 atoms): 64 s on 8 vCPUs (AMD EPYC).", "search for the step's paths with the learned potential PET-MAD and D3(BJ) (88 atoms): 2,608 s on 16 vCPUs (AMD EPYC).", "r²SCAN+rVV10 relaxation, with the learned potential PET-MAD choosing the steps (88 atoms): 70 s on 16 vCPUs (AMD EPYC).", "r²SCAN+rVV10 single point, with a search for lower electronic states (88 atoms): 129 s on 16 vCPUs (AMD EPYC).", "r²SCAN+rVV10 search for saddles and their ends in the DFT code, with the learned potential PET-MAD choosing the steps (88 atoms): 7,243 s on 16 vCPUs (Intel Xeon).", "search for the lowest product with the learned potential PET-MAD and D3(BJ) (88 atoms): 248 s on 16 vCPUs (AMD EPYC)."]}